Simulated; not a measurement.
{"property": "ideal shear strength", "host": "BeTe", "host_structure": "zinc-blende", "load": "shear on (1 1 1) along [-1 -1 2]", "series": ["Ideal strengths of zinc-blende BeTe", "The ideal strength of zinc-blende crystals in shear on (1 1 1) along [-1 -1 2]"], "definition": "The crystal's (1 1 1) planes, whose normal is z, are sheared evenly towards [-1 -1 2], which is x, with its atoms and the other five stresses relaxed. The ideal strength is the first peak of the true stress against the engineering strain, along a path that keeps the cell's periodicity and the symmetry that the load leaves. It is an upper bound for a crystal with no defects, and real ones usually fail far below it.", "method": "r²SCAN, PBEsol and RPBE each relaxed the crystal and followed its own path, in VASP 6.6.1 (a patched build), in a cell of 2 atoms with 5,832 k-points and Gaussian smearing of 0.1 eV. All values are from plane waves to 600 eV and the PAW datasets Be and Te (but Te_GW in HSE06). Stresses were corrected for the basis's Pulay stress. An optimiser of ours relaxed whatever the load's symmetry leaves free, until what was left should change the stress by about 1% or 0.02 GPa, though a point, even the peak, can be some 6% high where the crystal is about to give way. The highest point was then nudged, within that symmetry, and relaxed again more tightly. A fall of under 2% or 0.03 GPa isn't counted as a peak. The peak is the highest calculated point, so its strain can be off by half a step, and its stress can be about 2% low. HSE06 is a single point at r²SCAN's peak, on 125 k-points. Its stress is the slope of its energy along that path, with r²SCAN's change to the finer mesh added, so it only estimates its own peak. The runs had no spin. r²SCAN's path was tested near its highest stress, and further back if it was unstable there. The test took the phonons by finite displacements (Phonopy), at the 16 wavevectors of a supercell of 32 atoms with 64 k-points, and long waves in every direction from the elastic constants under that stress. It misses instabilities at other wavevectors, and any that has healed by that strain. Wavevectors are in the conventional cell's reciprocal vectors. Gaps are those on the k-mesh. There is no spin–orbit coupling, zero-point motion or temperature.", "known_errors": "On the cases calculated so far, the main method missed its check against published measurements, most of them taken from abstracts or at second hand: a crystal's lowest limit in shear differed from the stress at an indenter's first pop-in by 38% (1.9 GPa) at the median of 22 crystals, and was the higher in 12, and the order was right in 83% of the pairs whose measurements differ by over 30%. In a sample of cases, a finer k-mesh with less smearing moved most peaks by under 1%, but several metals' by up to 7%. Where a curve pauses, the mesh can also decide whether that pause counts as the first peak, and so change the value severalfold. Single points in a second code, our DFT code, on the same structures gave most peak stresses within 2%, and all over 1 GPa within 6%. Where PBEsol's peak was estimated in the same way as HSE06's, as a test, it missed that functional's own by 1% at the median, but by over 10% in a few cases.", "peak_stress_GPa": {"r2SCAN": 10.8, "PBEsol": 11.0, "RPBE": 9.69, "HSE06": 11.1}, "agreement": "The methods span 1.41 GPa, or 13% of their mean size.", "strain_at_the_peak_percent": {"r2SCAN": 29.8, "PBEsol": 32.4, "RPBE": 29.0}, "how_the_path_ends": {"r2SCAN, PBEsol and RPBE": "The stress passes through a smooth peak."}, "earlier_instability": "In r²SCAN no tested phonon or long wave is clearly unstable at a strain of 28.0%, where the stress is 100% of its highest.", "peak_stress_over_modulus_under_this_load_r2SCAN": 0.298, "unstrained_crystal": {"space_group": "F-43m (216)", "conventional_cell_to_which_the_indices_refer": {"r2SCAN": {"a_ang": 5.663}, "PBEsol": {"a_ang": 5.612}, "RPBE": {"a_ang": 5.72}}, "modulus_under_this_load_from_the_elastic_constants_r2SCAN_GPa": 36, "the_same_from_a_parabola_through_the_path's_first_three_points_r2SCAN_GPa": 36, "structure_r2SCAN": {"cell_ang": [[1.156, -2.002, 3.269], [1.156, 2.002, 3.269], [-2.312, 0.0, 3.269]], "atoms_ang": ["Be 0.000 0.000 0.000", "Te 0.000 0.000 2.452"]}}, "path_r2SCAN": {"columns": ["strain_percent", "stress_GPa", "energy_meV_per_atom", "volume_change_percent", "strain_along_z_percent", "the_Be–Te_bond_that_stretches_most_ang", "gap_eV"], "rows": ["0.0 | 0.0 | 0.0 | 0.0 | 0.0 | 2.452 | 2.38", "1.4 | 0.52 | 0.5 | 0.0 | 0.0 | 2.452 | 2.31", "3.5 | 1.32 | 3.2 | 0.0 | 0.0 | 2.454 | 2.2", "7.0 | 2.75 | 13.3 | 0.0 | 0.2 | 2.459 | 2.01", "10.5 | 4.26 | 30.5 | 0.1 | 0.5 | 2.47 | 1.81", "14.0 | 5.79 | 55.4 | 0.2 | 0.9 | 2.484 | 1.6", "17.5 | 7.29 | 87.8 | 0.3 | 1.5 | 2.506 | 1.38", "21.0 | 8.7 | 127.7 | 0.5 | 2.3 | 2.535 | 1.18", "24.5 | 9.91 | 174.3 | 0.9 | 3.3 | 2.578 | 1.01", "28.0 | 10.7 | 226.1 | 1.5 | 4.6 | 2.647 | 0.76", "29.8 | 10.8 | 253.0 | 2.2 | 5.6 | 2.706 | 0.64", "30.6 | 10.7 | 266.4 | 2.6 | 6.2 | 2.739 | 0.58", "31.5 | 10.2 | 278.9 | 3.5 | 7.1 | 2.801 | 0.52"]}, "tests_of_stability_r2SCAN": {"columns": ["strain_percent", "lowest_phonon", "stiffness_of_the_softest_long_wave_GPa"], "rows": ["28.0 | 1.68 THz at q = (0.5, 0.5, 0) | 5.4"]}, "path_PBEsol_strain_percent_and_stress_GPa": "0.0 0.0; 1.4 0.49; 3.5 1.26; 7.0 2.63; 10.5 4.07; 14.0 5.54; 17.5 6.99; 21.0 8.35; 24.5 9.55; 28.0 10.5; 31.5 11.0; 32.4 11.0; 33.2 11.0; 34.1 10.8; 35.0 10.4", "path_RPBE_strain_percent_and_stress_GPa": "0.0 0.0; 1.4 0.48; 3.5 1.23; 7.0 2.55; 10.5 3.92; 14.0 5.32; 17.5 6.68; 21.0 7.94; 24.5 9.0; 28.0 9.67; 29.0 9.69; 29.8 9.67; 30.6 9.52; 31.5 8.67", "at_the_highest_stress_r2SCAN": {"space_group": "Cm (8)", "stresses_xx_yy_zz_yz_xz_xy_GPa_tension_positive": [0.01, -0.01, 0.0, 0.0, 10.8, 0.0], "bonds_in_the_cell_with_their_lengths_unstrained_and_here_ang": ["1 Be–Te: 2.45 to 2.71", "2 Be–Te: 2.45 to 2.49", "1 Be–Te: 2.45 to 2.36"], "structure": {"cell_ang": [[2.114, -1.962, 3.452], [2.114, 1.962, 3.452], [-1.31, 0.0, 3.452]], "atoms_ang": ["Be -0.073 0.000 0.015", "Te 0.802 0.000 2.575"]}}, "gaps_there_on_HSE06's_mesh_eV": {"HSE06": 1.16, "r2SCAN": 0.82}, "run_times": ["r²SCAN relaxation of the crystal, in VASP (2 atoms): 111 s on 16 vCPUs (AMD EPYC).", "r²SCAN relaxations along the path, in VASP, 2 runs (2 atoms): 1,070 to 1,361 s each on 16 vCPUs (AMD EPYC).", "HSE06 single point at the peak, in VASP (2 atoms): 80 s on 32 vCPUs (Intel Xeon).", "r²SCAN single point at the peak, in VASP (2 atoms): 31 s on 16 vCPUs (Intel Xeon).", "r²SCAN phonons and stiffness of the unstrained crystal, in VASP (32 atoms): 1,080 s on 32 vCPUs (AMD EPYC).", "r²SCAN phonons and stiffness of the strained crystal, in VASP (32 atoms): 1,951 s on 32 vCPUs (AMD EPYC).", "PBEsol relaxation of the crystal, in VASP (2 atoms): 20 s on 16 vCPUs (Intel Xeon).", "PBEsol relaxations along the path, in VASP, 2 runs (2 atoms): 489 to 1,236 s each on 16 vCPUs (AMD EPYC).", "RPBE relaxation of the crystal, in VASP (2 atoms): 37 s on 16 vCPUs (AMD EPYC).", "RPBE relaxations along the path, in VASP (2 atoms): 829 s on 16 vCPUs (AMD EPYC)."]}